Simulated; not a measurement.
{"material": "F-43m BeSe(100) on Pbam Pb₃O₄(100)", "family": "junctions of semiconductors and insulators", "design": {"substrate": "Pb3O4", "film": "BeSe", "fit": 1}, "method": "One abrupt interface between two stoichiometric slabs in vacuum, at 0 K, with the film strained to the substrate. Indices are on the axes of each space group's standard setting. Each crystal was relaxed beforehand in r²SCAN+rVV10 in VASP. The learned potential PET-MAD ranked its faces and endings, and with D3 chose the arrangement, and but for magnetic metals and some other magnets set the film's thinning and inner displacements and each slab's far face, which DFT holds as they are. r²SCAN+rVV10 in our DFT code (PAW, 480 eV, dipole correction) relaxed up to 6 Å on each side of the interface, and the same atoms of each slab alone, for up to three pairs of endings. The values are those of the pair with the highest work of separation less the cost of its two cuts, which is the potential's less what the bare slabs gain in DFT. Band edges are those of the unstrained bulk crystals in HSE06, plus any spin–orbit shift from r²SCAN in VASP, lined up by the atoms' potentials in each slab's middle, and followed to the interface along any field there.", "check_against_measurements": {"summary": "The valence offsets were compared with published measurements on 103 pairs, whatever face was measured, and the conduction offsets on 40, many of them derived from measured gaps. They were 0.91 and 0.93 eV off (root mean square). Half of the valence offsets were within 0.38 eV, but 19 missed by over 1 eV, and the worst by 3.9 eV. Sorted afterwards, those with a face that is said to be made neutral by a partly filled plane, or with a warning of a field, did no better than predicting no change, and those with a gap of over 6 eV were about 1.2 eV off. The work and the dipole are unchecked. About a fifth of the library was added after this comparison: most of its magnets, ordered alloys and semimetals, every crystal of over 24 atoms, and those with Pr, Nd or a noble gas.", "properties": {"valence offset": {"bar": "missed, with a mean error in a change of 0.92 eV, against a bar of 0.35 and 1.76 for predicting no change", "least_change_taken_as_resolved": "0.95 eV"}, "conduction offset": {"bar": "missed, with a mean error in a change of 0.70 eV, against a bar of 0.35 and 1.42 for predicting no change", "least_change_taken_as_resolved": "0.95 eV"}}}, "known_limit": "Our DFT code often warns that a k-mesh, which is shifted off Γ, lacks the crystal's symmetry. For 107 bulk crystals with that warning, the HSE06 gaps were within 0.1 eV of VASP's. Its effect on the slabs is untested.", "warnings": ["Nothing tests how far the two crystals would react in time, or whether this interface could be grown. Other faces, endings or oxygen contents can give very different values."], "caution": "Some of these results are doubtful; see the notes after them.", "substrate": {"formula": "Pb3O4", "space_group": "Pbam", "lattice_lengths_A": [6.808, 9.883, 3.439], "face": "(100)", "cells_in_the_ending": 1, "outer_planes_before_relaxing": "O₂, Pb₃ at 1.1 Å, O₂ at 2.2 Å", "on_the_relaxed_bare_face": "each element's outermost atom lies at a depth of 0.0 Å for O and 0.9 Å for Pb", "hse06_gap_eV": 1.74, "r2scan_rvv10_gap_without_spin_orbit_coupling_eV": 1.23, "spin_orbit_coupling_included": true, "bare_ionisation_energy_eV": 6.44, "bare_electron_affinity_eV": 4.7}, "film": {"formula": "BeSe", "space_group": "F-43m", "lattice_lengths_A": [5.156, 5.156, 5.156], "face": "(100)", "cells_in_the_ending": 2, "outer_planes_before_relaxing": "Be, Se₂ at 1.3 Å, Be₂ at 2.6 Å", "on_the_relaxed_bare_face": "each element's outermost atom lies at a depth of 0.0 Å for Be and 0.1 Å for Se", "note": "The lattice lengths are the unstrained crystal's, and the bare levels the strained film's.", "hse06_gap_eV": 3.34, "r2scan_rvv10_gap_without_spin_orbit_coupling_eV": 3.06, "spin_orbit_coupling_included": true, "bare_ionisation_energy_eV": 5.89, "bare_electron_affinity_eV": 2.55}, "fit": "8 cells of BeSe(100) on 3 of Pb₃O₄(100), with [001] along [010], in 102.0 Å² and 259 atoms; the film is strained by +0.1% and −4.2% in the plane and +1.8% along its normal", "values": {"valence_offset_eV": 0.76, "conduction_offset_eV": 2.36, "work_of_separation_J_per_m2": 1.34, "shortest_distance_across_A": 1.49, "interface_dipole_eV": 0.21, "alignment": "staggered (type II), with the lower conduction edge in Pb₃O₄ and the higher valence edge in BeSe"}, "standard_errors": {}, "definitions": {"valence_offset_eV": "The film's valence edge less the substrate's.", "conduction_offset_eV": "The film's conduction edge less the substrate's.", "work_of_separation_J_per_m2": "The energy to part the interface into two relaxed slabs, with the film still strained.", "shortest_distance_across_A": "The shortest distance between an atom of the substrate and one of the film.", "interface_dipole_eV": "How far joining raises the film's levels against the substrate's, from where a common vacuum level puts them."}, "search": ["the learned potential PET-MAD, with D3's dispersion, relaxed 32 placings of 2 pairs of endings, and has a work of separation of 1.45 J/m² for this one", "Pb₃O₄ ends, before relaxing and in one cell of its face, in O₂, Pb₃ at 1.1 Å, O₂ at 2.2 Å", "BeSe(100) is made neutral by a partly filled outer plane, and ends, before relaxing and in 2 cells of its face, in Be, Se₂ at 1.3 Å, Be₂ at 2.6 Å"], "other_endings": ["in the same DFT with BeSe ending in Se, Be₂ at 1.3 Å, Se₂ at 2.6 Å, which ranks 1.21 J/m² behind: valence offset −1.22 eV, conduction offset +0.37 eV, dipole −0.06 eV and work of separation 0.19 J/m², with a bare ionisation energy of 7.60 eV for BeSe and Se–O nearest across (its joined cell's furthest atom, of Be, moved 0.48 Å)"], "bonding": "shortest distance across 1.49 Å (Be–O, the film's atom first); contacts within 1.17 times their covalent radii and 0.7 Å of both atoms' shortest: Be–O 3.9 per nm² at 1.49–1.50 Å, Se–Pb 1.0 per nm² at 3.05 Å", "structure": {"cell_A": [[0.0, 9.883, 0.0], [-10.317, 0.0, 0.0], [0.0, 0.0, 56.0]], "symbols": "O O Pb Pb Pb O O O O Pb Pb Pb O O O O Pb Pb Pb O O O O Pb Pb Pb O O O O Pb Pb Pb O O O O Pb Pb Pb O O O O Pb Pb Pb O O O O Pb Pb Pb O O O O Pb Pb Pb O O O O Pb Pb Pb O O O O Pb Pb Pb O O O O Pb Pb Pb O O O O Pb Pb Pb O O O O Pb Pb Pb O O O O Pb Pb Pb O O O O Pb Pb Pb O O O O Pb Pb Pb O O O O Pb Pb Pb O O O O Pb Pb Pb O O O O Pb Pb Pb O O O O Pb Pb Pb O O Be Se Se Be Be Se Se Be Be Se Se Be Be Se Se Be Be Se Se Be Be Se Se Be Be Se Se Be Be Se Se Be Be Se Se Be Be Se Se Be Be Se Se Be Be Se Se Be Be Se Se Be Be Se Se Be Be Se Se Be Be Se Se Be Be Se Se Be Be Se Se Be Be Se Se Be Be Se Se Be Be Se Se Be Be Se Se Be Be Se Se Be Be Se Se Be Be Se Se Be Be Se Se Be Be Se Se Be Be Se Se Be", "substrate_atoms": 147, "positions_from_the_learned_potential_A": [[-5.15, 1.01, 7.49], [-6.88, 8.01, 7.52], [-5.16, 3.1, 8.54], [-6.88, 0.05, 8.41], [-5.16, 6.94, 8.5], [-6.88, 1.98, 9.54], [-5.16, 8.99, 9.58], [-5.16, 4.05, 10.78], [-6.88, 6.85, 10.87], [-5.16, 1.83, 11.87], [-6.88, 4.95, 11.9], [-5.16, 8.05, 11.9], [-6.88, 3.03, 12.9], [-5.16, 5.83, 13.0], [-5.16, 0.89, 14.19], [-6.88, 7.97, 14.28], [-5.16, 3.09, 15.24], [-6.88, 0.0, 15.29], [-5.16, 6.79, 15.35], [-6.88, 1.91, 16.3], [-5.16, 8.99, 16.4], [-5.16, 4.05, 17.59], [-6.88, 6.85, 17.69], [-5.16, 1.85, 18.65], [-6.88, 4.94, 18.7], [-5.16, 8.04, 18.75], [-6.88, 3.03, 19.71], [-5.16, 5.83, 19.81], [-5.16, 0.89, 20.99], [-6.88, 7.97, 21.09], [-5.16, 3.09, 22.05], [-6.88, 0.0, 22.1], [-5.16, 6.79, 22.15], [-6.88, 1.91, 23.11], [-5.16, 8.99, 23.21], [-5.16, 4.05, 24.4], [-6.88, 6.85, 24.5], [-5.17, 1.83, 25.36], [-6.89, 4.94, 25.48], [-5.15, 8.05, 25.55], [-6.87, 3.05, 26.55], [-5.16, 5.81, 26.6], [-5.15, 0.86, 27.86], [-6.89, 7.71, 28.22], [-5.03, 3.03, 28.57], [-6.85, 9.71, 29.63], [-5.07, 6.63, 28.85], [-6.4, 2.23, 30.3], [-4.68, 8.73, 30.19], [-1.71, 1.01, 7.49], [-3.44, 8.01, 7.52], [-1.72, 3.1, 8.54], [-3.44, 0.05, 8.41], [-1.72, 6.94, 8.5], [-3.44, 1.98, 9.54], [-1.72, 8.99, 9.58], [-1.72, 4.05, 10.78], [-3.44, 6.85, 10.87], [-1.72, 1.83, 11.87], [-3.44, 4.95, 11.9], [-1.72, 8.05, 11.9], [-3.44, 3.03, 12.9], [-1.72, 5.83, 13.0], [-1.72, 0.89, 14.19], [-3.44, 7.97, 14.28], [-1.72, 3.09, 15.24], [-3.44, 0.0, 15.29], [-1.72, 6.79, 15.35], [-3.44, 1.91, 16.3], [-1.72, 8.99, 16.4], [-1.72, 4.05, 17.59], [-3.44, 6.85, 17.69], [-1.72, 1.85, 18.65], [-3.44, 4.94, 18.7], [-1.72, 8.04, 18.75], [-3.44, 3.03, 19.71], [-1.72, 5.83, 19.81], [-1.72, 0.89, 20.99], [-3.44, 7.97, 21.09], [-1.72, 3.09, 22.05], [-3.44, 0.0, 22.1], [-1.72, 6.79, 22.15], [-3.44, 1.91, 23.11], [-1.72, 8.99, 23.21], [-1.72, 4.05, 24.4], [-3.44, 6.85, 24.5], [-1.68, 1.84, 25.39], [-3.43, 4.94, 25.48], [-1.72, 8.07, 25.51], [-3.43, 3.01, 26.46], [-1.72, 5.83, 26.62], [-1.55, 1.03, 27.72], [-3.48, 7.96, 27.75], [-1.61, 3.16, 28.7], [-3.42, 0.06, 28.81], [-1.74, 6.88, 28.84], [-3.31, 2.06, 29.6], [-1.77, 9.01, 29.72], [-8.59, 1.01, 7.49], [-10.32, 8.01, 7.52], [-8.6, 3.1, 8.54], [-10.31, 0.05, 8.41], [-8.6, 6.94, 8.5], [-10.31, 1.98, 9.54], [-8.6, 8.99, 9.58], [-8.6, 4.05, 10.78], [-0.0, 6.85, 10.87], [-8.59, 1.83, 11.87], [-10.32, 4.95, 11.9], [-8.6, 8.05, 11.9], [0.0, 3.03, 12.9], [-8.6, 5.83, 13.0], [-8.6, 0.89, 14.19], [0.0, 7.97, 14.28], [-8.6, 3.09, 15.24], [0.0, 0.0, 15.29], [-8.6, 6.79, 15.35], [0.0, 1.91, 16.3], [-8.6, 8.99, 16.4], [-8.6, 4.05, 17.59], [0.0, 6.85, 17.69], [-8.6, 1.85, 18.65], [0.0, 4.94, 18.7], [-8.6, 8.04, 18.75], [0.0, 3.03, 19.71], [-8.6, 5.83, 19.81], [-8.6, 0.89, 20.99], [0.0, 7.97, 21.09], [-8.6, 3.09, 22.05], [0.0, 0.0, 22.1], [-8.6, 6.79, 22.15], [0.0, 1.91, 23.11], [-8.6, 8.99, 23.21], [-8.6, 4.05, 24.4], [0.0, 6.85, 24.5], [-8.6, 1.87, 25.65], [-10.32, 4.95, 25.48], [-8.6, 8.06, 25.52], [-0.0, 3.09, 26.52], [-8.6, 5.81, 26.62], [-8.64, 1.07, 28.13], [-10.26, 7.99, 27.76], [-8.38, 2.98, 29.26], [-0.02, 0.02, 28.88], [-8.7, 6.64, 28.84], [-0.1, 2.09, 30.12], [-9.25, 8.71, 30.3], [-10.25, 0.52, 48.51], [-1.35, 9.02, 48.4], [-8.83, 6.83, 48.4], [-2.51, 0.51, 47.04], [-10.25, 7.92, 47.04], [-8.97, 9.17, 45.71], [-1.22, 6.68, 45.71], [-10.25, 0.51, 44.4], [-2.51, 7.93, 44.41], [-1.22, 9.16, 43.11], [-8.96, 6.69, 43.11], [-2.51, 0.51, 41.79], [-10.25, 7.92, 41.79], [-8.96, 9.16, 40.48], [-1.22, 6.69, 40.48], [-10.25, 0.51, 39.17], [-2.51, 7.92, 39.17], [-1.22, 9.16, 37.86], [-8.96, 6.69, 37.86], [-2.51, 0.52, 36.53], [-10.27, 7.9, 36.53], [-8.95, 9.14, 35.31], [-1.23, 6.65, 35.21], [-10.21, 0.52, 34.01], [-2.48, 7.93, 33.87], [-1.18, 9.27, 32.68], [-8.95, 6.62, 32.61], [-9.84, 8.35, 31.62], [-10.25, 5.46, 48.51], [-1.35, 4.08, 48.4], [-8.83, 1.89, 48.4], [-2.51, 5.46, 47.04], [-10.25, 2.98, 47.04], [-8.97, 4.23, 45.71], [-1.22, 1.74, 45.71], [-10.25, 5.45, 44.4], [-2.51, 2.98, 44.41], [-1.22, 4.22, 43.11], [-8.96, 1.75, 43.11], [-2.51, 5.45, 41.79], [-10.25, 2.98, 41.79], [-8.96, 4.22, 40.48], [-1.22, 1.75, 40.48], [-10.25, 5.45, 39.17], [-2.51, 2.98, 39.17], [-1.22, 4.22, 37.86], [-8.96, 1.75, 37.86], [-2.52, 5.45, 36.52], [-10.27, 2.98, 36.53], [-8.99, 4.24, 35.25], [-1.26, 1.78, 35.24], [-10.31, 5.37, 33.82], [-2.57, 2.97, 33.79], [-1.26, 4.13, 32.43], [-8.82, 1.66, 32.72], [-0.14, 2.46, 31.58], [-5.09, 0.52, 48.51], [-6.51, 9.02, 48.4], [-3.67, 6.83, 48.4], [-7.67, 0.51, 47.04], [-5.09, 7.92, 47.04], [-3.81, 9.17, 45.71], [-6.38, 6.68, 45.71], [-5.09, 0.51, 44.4], [-7.67, 7.93, 44.41], [-6.38, 9.16, 43.11], [-3.8, 6.69, 43.11], [-7.67, 0.51, 41.79], [-5.09, 7.92, 41.79], [-3.8, 9.16, 40.48], [-6.38, 6.69, 40.48], [-5.09, 0.51, 39.17], [-7.67, 7.92, 39.17], [-6.38, 9.16, 37.86], [-3.8, 6.69, 37.86], [-7.67, 0.51, 36.56], [-5.08, 7.93, 36.53], [-3.78, 9.15, 35.25], [-6.37, 6.67, 35.26], [-5.13, 0.52, 33.99], [-7.71, 7.84, 33.96], [-6.43, 9.14, 32.74], [-3.71, 6.68, 32.53], [-4.74, 8.35, 31.63], [-5.09, 5.46, 48.51], [-6.51, 4.08, 48.4], [-3.67, 1.89, 48.4], [-7.67, 5.46, 47.04], [-5.09, 2.98, 47.04], [-3.81, 4.23, 45.71], [-6.38, 1.74, 45.71], [-5.09, 5.45, 44.4], [-7.67, 2.98, 44.41], [-6.38, 4.22, 43.11], [-3.8, 1.75, 43.11], [-7.67, 5.45, 41.79], [-5.09, 2.98, 41.79], [-3.8, 4.22, 40.48], [-6.38, 1.75, 40.48], [-5.09, 5.45, 39.17], [-7.67, 2.98, 39.17], [-6.38, 4.22, 37.86], [-3.8, 1.75, 37.86], [-7.68, 5.45, 36.54], [-5.08, 3.0, 36.53], [-3.8, 4.23, 35.2], [-6.4, 1.77, 35.3], [-5.06, 5.51, 33.86], [-7.66, 3.05, 33.95], [-6.46, 4.36, 32.6], [-3.98, 1.7, 32.59], [-5.73, 2.6, 31.58]], "relaxed_positions_A": [[-5.15, 1.01, 7.49], [-6.88, 8.01, 7.52], [-5.16, 3.1, 8.54], [-6.88, 0.05, 8.41], [-5.16, 6.94, 8.5], [-6.88, 1.98, 9.54], [-5.16, 8.99, 9.58], [-5.16, 4.05, 10.78], [-6.88, 6.85, 10.87], [-5.16, 1.83, 11.87], [-6.88, 4.95, 11.9], [-5.16, 8.05, 11.9], [-6.88, 3.03, 12.9], [-5.16, 5.83, 13.0], [-5.16, 0.89, 14.19], [-6.88, 7.97, 14.28], [-5.16, 3.09, 15.24], [-6.88, 0.0, 15.29], [-5.16, 6.79, 15.35], [-6.88, 1.91, 16.3], [-5.16, 8.99, 16.4], [-5.16, 4.05, 17.59], [-6.88, 6.85, 17.69], [-5.16, 1.85, 18.65], [-6.88, 4.94, 18.7], [-5.16, 8.04, 18.75], [-6.88, 3.03, 19.71], [-5.16, 5.83, 19.81], [-5.16, 0.89, 20.99], [-6.88, 7.97, 21.09], [-5.16, 3.09, 22.05], [-6.88, 0.0, 22.1], [-5.16, 6.79, 22.15], [-6.88, 1.91, 23.11], [-5.16, 8.99, 23.21], [-5.16, 4.05, 24.4], [-6.88, 6.85, 24.5], [-5.18, 1.84, 25.34], [-6.9, 4.93, 25.46], [-5.16, 8.03, 25.57], [-6.84, 3.05, 26.52], [-5.17, 5.82, 26.58], [-5.22, 0.83, 27.84], [-6.9, 7.7, 28.18], [-5.15, 3.0, 28.57], [-6.85, 9.7, 29.58], [-5.08, 6.64, 28.83], [-6.3, 2.13, 30.4], [-4.7, 8.72, 30.15], [-1.71, 1.01, 7.49], [-3.44, 8.01, 7.52], [-1.72, 3.1, 8.54], [-3.44, 0.05, 8.41], [-1.72, 6.94, 8.5], [-3.44, 1.98, 9.54], [-1.72, 8.99, 9.58], [-1.72, 4.05, 10.78], [-3.44, 6.85, 10.87], [-1.72, 1.83, 11.87], [-3.44, 4.95, 11.9], [-1.72, 8.05, 11.9], [-3.44, 3.03, 12.9], [-1.72, 5.83, 13.0], [-1.72, 0.89, 14.19], [-3.44, 7.97, 14.28], [-1.72, 3.09, 15.24], [-3.44, 0.0, 15.29], [-1.72, 6.79, 15.35], [-3.44, 1.91, 16.3], [-1.72, 8.99, 16.4], [-1.72, 4.05, 17.59], [-3.44, 6.85, 17.69], [-1.72, 1.85, 18.65], [-3.44, 4.94, 18.7], [-1.72, 8.04, 18.75], [-3.44, 3.03, 19.71], [-1.72, 5.83, 19.81], [-1.72, 0.89, 20.99], [-3.44, 7.97, 21.09], [-1.72, 3.09, 22.05], [-3.44, 0.0, 22.1], [-1.72, 6.79, 22.15], [-3.44, 1.91, 23.11], [-1.72, 8.99, 23.21], [-1.72, 4.05, 24.4], [-3.44, 6.85, 24.5], [-1.69, 1.86, 25.38], [-3.43, 4.94, 25.49], [-1.72, 8.04, 25.55], [-3.44, 3.03, 26.48], [-1.72, 5.84, 26.6], [-1.56, 1.01, 27.71], [-3.48, 7.95, 27.73], [-1.64, 3.11, 28.73], [-3.43, 0.06, 28.77], [-1.74, 6.89, 28.87], [-3.39, 2.05, 29.55], [-1.82, 8.99, 29.75], [-8.59, 1.01, 7.49], [-10.32, 8.01, 7.52], [-8.6, 3.1, 8.54], [-10.31, 0.05, 8.41], [-8.6, 6.94, 8.5], [-10.31, 1.98, 9.54], [-8.6, 8.99, 9.58], [-8.6, 4.05, 10.78], [-0.0, 6.85, 10.87], [-8.59, 1.83, 11.87], [-10.32, 4.95, 11.9], [-8.6, 8.05, 11.9], [0.0, 3.03, 12.9], [-8.6, 5.83, 13.0], [-8.6, 0.89, 14.19], [0.0, 7.97, 14.28], [-8.6, 3.09, 15.24], [0.0, 0.0, 15.29], [-8.6, 6.79, 15.35], [0.0, 1.91, 16.3], [-8.6, 8.99, 16.4], [-8.6, 4.05, 17.59], [0.0, 6.85, 17.69], [-8.6, 1.85, 18.65], [0.0, 4.94, 18.7], [-8.6, 8.04, 18.75], [0.0, 3.03, 19.71], [-8.6, 5.83, 19.81], [-8.6, 0.89, 20.99], [0.0, 7.97, 21.09], [-8.6, 3.09, 22.05], [0.0, 0.0, 22.1], [-8.6, 6.79, 22.15], [0.0, 1.91, 23.11], [-8.6, 8.99, 23.21], [-8.6, 4.05, 24.4], [0.0, 6.85, 24.5], [-8.62, 1.82, 25.99], [-10.31, 4.95, 25.47], [-8.6, 8.03, 25.54], [-0.05, 3.11, 26.55], [-8.6, 5.82, 26.6], [-8.68, 1.24, 28.37], [-10.27, 7.99, 27.8], [-8.43, 2.95, 29.96], [-0.05, 0.03, 28.96], [-8.7, 6.63, 28.85], [-0.37, 1.9, 30.24], [-9.25, 8.66, 30.31], [-10.22, 0.49, 48.55], [-1.32, 9.0, 48.44], [-8.8, 6.81, 48.45], [-2.49, 0.49, 47.09], [-10.23, 7.9, 47.08], [-8.94, 9.14, 45.76], [-1.19, 6.66, 45.76], [-10.23, 0.49, 44.45], [-2.49, 7.9, 44.46], [-1.2, 9.13, 43.15], [-8.94, 6.66, 43.15], [-2.49, 0.49, 41.84], [-10.23, 7.9, 41.84], [-8.94, 9.13, 40.53], [-1.2, 6.66, 40.53], [-10.23, 0.49, 39.21], [-2.49, 7.9, 39.21], [-1.2, 9.13, 37.9], [-8.94, 6.66, 37.9], [-2.49, 0.48, 36.59], [-10.24, 7.88, 36.58], [-8.92, 9.11, 35.32], [-1.19, 6.63, 35.25], [-10.23, 0.46, 34.04], [-2.45, 7.9, 33.92], [-1.17, 9.22, 32.69], [-8.91, 6.58, 32.63], [-9.82, 8.29, 31.64], [-10.22, 5.43, 48.55], [-1.32, 4.06, 48.44], [-8.8, 1.86, 48.45], [-2.49, 5.43, 47.09], [-10.23, 2.96, 47.08], [-8.94, 4.2, 45.76], [-1.19, 1.72, 45.76], [-10.23, 5.43, 44.45], [-2.49, 2.96, 44.46], [-1.2, 4.19, 43.15], [-8.94, 1.72, 43.15], [-2.49, 5.43, 41.84], [-10.23, 2.96, 41.84], [-8.94, 4.19, 40.53], [-1.2, 1.72, 40.53], [-10.23, 5.43, 39.21], [-2.49, 2.96, 39.21], [-1.2, 4.19, 37.9], [-8.94, 1.72, 37.9], [-2.49, 5.43, 36.57], [-10.24, 2.96, 36.59], [-8.96, 4.2, 35.28], [-1.22, 1.74, 35.29], [-10.26, 5.36, 33.88], [-2.55, 2.95, 33.9], [-1.25, 4.11, 32.53], [-8.82, 1.65, 32.69], [-0.39, 2.27, 31.7], [-5.06, 0.49, 48.55], [-6.48, 9.0, 48.44], [-3.64, 6.81, 48.45], [-7.65, 0.49, 47.09], [-5.07, 7.9, 47.08], [-3.78, 9.14, 45.76], [-6.35, 6.66, 45.76], [-5.07, 0.49, 44.45], [-7.65, 7.9, 44.46], [-6.36, 9.13, 43.15], [-3.78, 6.66, 43.15], [-7.65, 0.49, 41.84], [-5.07, 7.9, 41.84], [-3.78, 9.13, 40.53], [-6.36, 6.66, 40.53], [-5.07, 0.49, 39.21], [-7.65, 7.9, 39.21], [-6.36, 9.13, 37.9], [-3.78, 6.66, 37.9], [-7.65, 0.49, 36.6], [-5.07, 7.9, 36.59], [-3.76, 9.12, 35.3], [-6.34, 6.65, 35.29], [-5.08, 0.49, 34.02], [-7.67, 7.83, 33.98], [-6.41, 9.15, 32.75], [-3.71, 6.69, 32.57], [-4.74, 8.34, 31.59], [-5.06, 5.43, 48.55], [-6.48, 4.06, 48.44], [-3.64, 1.86, 48.45], [-7.65, 5.43, 47.09], [-5.07, 2.96, 47.08], [-3.78, 4.2, 45.76], [-6.35, 1.72, 45.76], [-5.07, 5.43, 44.45], [-7.65, 2.96, 44.46], [-6.36, 4.19, 43.15], [-3.78, 1.72, 43.15], [-7.65, 5.43, 41.84], [-5.07, 2.96, 41.84], [-3.78, 4.19, 40.53], [-6.36, 1.72, 40.53], [-5.07, 5.43, 39.21], [-7.65, 2.96, 39.21], [-6.36, 4.19, 37.9], [-3.78, 1.72, 37.9], [-7.65, 5.43, 36.58], [-5.06, 2.97, 36.59], [-3.79, 4.21, 35.26], [-6.37, 1.74, 35.32], [-5.04, 5.48, 33.9], [-7.62, 3.02, 33.97], [-6.39, 4.28, 32.64], [-3.84, 1.64, 32.65], [-5.57, 2.52, 31.64]], "largest_force_eV_per_A": 0.074}, "notes_on_the_results": {"warnings": ["BeSe's bare levels, and so the dipole, are those of its partly filled plane, and may be far from a real surface's. So may the line-up, where the crystals hardly bond.", "The joined cell has next to no gap in r²SCAN, so the offsets depend on how the states there are filled."]}, "run_times": ["structure search with the learned potential PET-MAD and D3 (259 atoms): 633 s on 16 vCPUs (AMD EPYC).", "r²SCAN+rVV10 potentials and edges of a bulk crystal in our DFT code, 2 runs (2 to 14 atoms): 5 to 8 s each on 16 vCPUs (AMD EPYC, Intel Xeon).", "HSE06 band edges of a bulk crystal in our DFT code, 2 runs (2 to 14 atoms): 9 to 11 s each on 16 vCPUs (AMD EPYC, Intel Xeon).", "r²SCAN+rVV10 relaxation of a slab in our DFT code, 5 runs (112 to 259 atoms): 182 to 3,774 s each on 16 vCPUs (Intel Xeon).", "r²SCAN+rVV10 single point of a slab in our DFT code, 5 runs (112 to 259 atoms): 59 to 491 s each on 16 vCPUs (Intel Xeon)."]}